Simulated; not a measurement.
{"property": "binding of a point defect to a dislocation", "host": "Zr", "host_structure": "hcp", "dislocation": "prismatic ⟨a⟩ edge dislocation", "burgers_vector": "1/3⟨11-20⟩, 3.18 Å long", "line": "[0001]", "glide_plane": "{1-100}", "defect": "interstitial B", "series": ["Interstitials at the prismatic ⟨a⟩ edge dislocation in Zr, by defect", "Interstitial B at the dislocations of Zr, by dislocation", "Interstitial B at the prismatic ⟨a⟩ edge dislocation in hcp elements, by host"], "definition": "The defect's energy in the perfect crystal less that at its best place found at the core, each over the same cell without it, so that a positive value means attraction. The defect is defined by the atoms added and removed, and may take any shape.", "cell": "A periodic cell of 648 atoms, 10.2 Å long along the line, has two straight dislocations of opposite sign. Each lies 25 Å from the nearest other, and the cell was strained to cancel its mean normal stresses across the line, which leaves shear stresses of up to 0.1 GPa. Like dislocations repeat every 43 Å on a glide plane, which makes a split or spread core narrower than a lone one. One dislocation takes the defect.", "method": "Plane-wave PAW DFT in our DFT code, at 0 K, with no vibrations or spin–orbit coupling. Every run has a cutoff of 330 eV (the middle of its fade, and below the program's default for many elements) and Gaussian smearing of 0.25 eV. PBEsol relaxed the structures, at its own lattice. The values in r²SCAN and RPBE are single points on those, scaled to each one's own volume. Each supercell's energy follows our DFT code's search for lower electronic states, magnetic ones included. The reference is a perfect supercell of 256 atoms with the same length along the line. Forces are under 0.02 eV/Å, with the atoms over 13 Å across the line from the defect held, on a 1×1×2 k-mesh that is shifted by a quarter step. Half-shifted meshes of 2×2×6 and 3×3×6 in the two cells, run from the same moments with no new search, change PBEsol's binding by +0.02 eV, which is added to each method's value. They also decide between places within 0.08 eV.", "search": "At the core the learned potential PET-MAD made 72 relaxations, from unlike hollows and other places and from random leaps. DFT relaxed 4 structures: the lowest of those. The perfect crystal was searched likewise, with 1 in DFT.", "known_errors": "This kind of calculation narrowly missed its check against measurements. r²SCAN gave 9 of 13 bindings within a factor of 1.5 (median error 18%), while H in Al, N in Fe, O in Ta and Ag in Al were 36 to 70% too weak. Differences between like cases had 13 of 16 signs right, but a median error of 53%, where 50% was allowed. That covers only the hosts Al, Fe, Ni, Cu, Ag, Ta and W. In a test with embedded-atom potentials, this cell bound a vacancy 27% more strongly in Mg and 57% more strongly in Zr than a cell over twice as wide. In 5 DFT repeats, a line at least half as long again changed the binding by 0.015 eV (3%) on average. In 11 random cases, a search twice as wide and from another seed changed none by over 0.03 eV (3%). On nine bindings in Al, Cu, Mo and W, eight of them in smaller cells, r²SCAN in VASP differed by 0.012 eV (2%) on average, and by at most 0.035 eV (9%). On 27 in Al, Nb and Ta it differed by 0.029 eV (4%) on average, and most for Fe, whose moments differed too: by 0.12 eV (14%) in Ta, and by 0.23 eV in Nb, where our DFT code found no binding. In 58 tests of r²SCAN, PBEsol and RPBE on small cells, these settings gave forces within 0.5% of those at 600 eV with the default cores.", "binding_energy_eV": {"PBEsol": 0.2, "r²SCAN": 0.2, "RPBE": 0.21}, "agreement": "All find attraction. They span 0.01 eV, or 5% of their mean size.", "by_place": {"about": "PBEsol's binding at each unlike place that it relaxed, on the relaxations' mesh, plus the finer meshes' change of the best place's binding. So the other rows can be 0.1 eV off.", "columns": ["x from the core's middle (Å)", "y", "the clean site's volume (% over the crystal's)", "nearest atoms", "binding (eV)"], "rows": [[-2.3, 3.3, 3.5, "6 Zr at 2.31–2.34 Å", 0.2], [-0.6, 0.2, 1.7, "6 Zr at 2.32–2.51 Å", 0.12], [-7.4, 0.6, 2.0, "6 Zr at 2.28–2.45 Å", -0.01]]}, "structures_in_PBEsol": {"about": "Of the main states. Atoms are given in Å from the guest, with z along the line, and at the core y normal to {1-100}. The crystal's nearest neighbours are 3.17 Å apart. An interstitial's clean site is the six nearest atoms of the clean cell. A Löwdin charge depends on its basis, and suits only a comparison of the two places.", "clean_core": {"atoms_unlike_the_crystal's_by_common_neighbour_analysis_in_5.12_ang_of_line": {"other": 16}}, "at_the_core": {"ang_from_the_core's_middle": 4.0, "side": "away from the extra half-plane (stretched)", "clean_site's_Voronoi_volume_percent_over_the_crystal's": 3.5, "nearest_atoms": "6 Zr at 2.31–2.34 Å", "host_atoms_that_moved_over_0.3_bonds": 0, "Lowdin_charge_e": -0.79, "moment_added_to_the_cell_muB": 0.0, "atoms": ["B 0.00 0.00 0.00", "Zr 0.08 -1.91 1.28", "Zr -1.64 1.00 1.31", "Zr 0.02 1.89 -1.35", "Zr -1.75 -0.76 -1.36", "Zr 1.69 0.97 1.30", "Zr 1.76 -0.77 -1.35", "Zr 0.02 3.75 1.28", "Zr -3.35 -1.80 1.28", "Zr -1.18 -3.61 -1.31", "Zr -3.34 1.91 -1.30", "Zr 3.41 -1.87 1.26", "Zr 3.40 1.89 -1.30", "Zr 1.76 -3.62 -1.28", "Zr -1.64 -0.74 3.85", "Zr 1.73 -0.74 3.84", "Zr 0.03 1.91 3.84", "Zr 0.06 -1.86 -3.87", "Zr -1.65 1.01 -3.88", "Zr 1.72 0.98 -3.88"]}, "in_the_perfect_crystal": {"nearest_atoms": "6 Zr at 2.32 Å", "host_atoms_that_moved_over_0.3_bonds": 0, "Lowdin_charge_e": -0.78, "moment_added_to_the_cell_muB": 0.0, "atoms": ["B 0.00 0.00 0.00", "Zr -1.63 0.94 -1.35", "Zr 0.00 1.88 1.35", "Zr 0.00 -1.88 -1.35", "Zr -1.63 -0.94 1.36", "Zr 1.63 -0.94 1.35", "Zr 1.63 0.94 -1.35", "Zr -3.21 1.86 1.29", "Zr -3.21 -1.86 -1.28", "Zr 0.00 -3.71 1.29", "Zr 0.00 3.71 -1.29", "Zr 3.22 -1.86 -1.29", "Zr 3.22 1.86 1.29", "Zr -1.61 -0.93 -3.86", "Zr -1.61 0.93 3.86", "Zr 0.00 1.86 -3.86", "Zr 0.00 -1.86 3.86", "Zr 1.61 -0.93 -3.86", "Zr 1.61 0.93 3.86"]}}, "run_times": ["PBEsol relaxation of the host alone in the dipole's cell, with a search for lower electronic states, in our DFT code (648 atoms): 279 s on one H100.", "a search of a defect's sites and shapes, with the learned potential PET-MAD, 2 runs (256 to 648 atoms): 237 to 444 s each on 16 vCPUs (AMD EPYC, Intel Xeon).", "PBEsol relaxation of the defect in the dipole's cell, with a search for lower electronic states, in our DFT code, 4 runs (649 atoms): 217 to 251 s each on one H100.", "PBEsol single point of the host alone in the dipole's cell, on a finer mesh, in our DFT code (648 atoms): 116 s on one H100.", "PBEsol single point of the defect in the dipole's cell, on a finer mesh, in our DFT code, 2 runs (649 atoms): 132 to 137 s each on one H100.", "r²SCAN single point of the defect in the dipole's cell, with a search for lower electronic states, in our DFT code (649 atoms): 457 s on one H100.", "r²SCAN single point of the host alone in the dipole's cell, with a search for lower electronic states, in our DFT code (648 atoms): 447 s on one H100.", "RPBE single point of the defect in the dipole's cell, with a search for lower electronic states, in our DFT code (649 atoms): 206 s on one H100.", "RPBE single point of the host alone in the dipole's cell, with a search for lower electronic states, in our DFT code (648 atoms): 210 s on one H100.", "PBEsol relaxation of the host alone in the perfect supercell, with a search for lower electronic states, in our DFT code (256 atoms): 39 s on one H100.", "PBEsol relaxation of the defect in the perfect supercell, with a search for lower electronic states, in our DFT code (257 atoms): 44 s on one H100.", "PBEsol single point of the host alone in the perfect supercell, on a finer mesh, in our DFT code (256 atoms): 26 s on one H100.", "PBEsol single point of the defect in the perfect supercell, on a finer mesh, in our DFT code (257 atoms): 30 s on one H100.", "r²SCAN single point of the defect in the perfect supercell, with a search for lower electronic states, in our DFT code (257 atoms): 66 s on one H100.", "r²SCAN single point of the host alone in the perfect supercell, with a search for lower electronic states, in our DFT code (256 atoms): 64 s on one H100.", "RPBE single point of the defect in the perfect supercell, with a search for lower electronic states, in our DFT code (257 atoms): 40 s on one H100.", "RPBE single point of the host alone in the perfect supercell, with a search for lower electronic states, in our DFT code (256 atoms): 40 s on one H100."]}